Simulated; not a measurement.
{"series": "Wet etching by F⁻, with no further water molecules: Si(OH)₃ bound to SiH₃ through a bridge", "what_changes": "the bridge", "about": "These values are gathered from the members' own records, and the series may have further members that aren't given here. A pair of members is compared in the methods that have both. The methods disagree on it if two put it in opposite orders, each by more than any stated margin, and it's otherwise too close to tell if one is within that margin. Signs are counted likewise. A percentage is null where the mean size is within the margin. Agreement between methods doesn't show that they're right.", "quantities": [{"quantity": "the free-energy barrier at 25 °C, in kJ/mol, as the largest rise from the separate reactants, their complex or an intermediate", "methods_and_checks": ["Each cluster is a free molecule, whose name gives the bond that breaks after a dash, or as atoms 1 and 2 of its SMILES, and one step's rate isn't a film's etch rate. The functionals' values are def2-TZVPD single points by PySCF 2.15.1, in SMD water unless another continuum is named, on B3LYP-D4's structures, which a learned potential proposed, and with B3LYP-D4's vibrations. Any CCSD(T) is Psi4 1.11's DLPNO, with MP2's correction to the basis limit and ωB97M-V's solvation. The separate reactants are the cluster alone, and the etchant with its waters, each at 1 mol/L but for water, which is pure. Every method's barrier is along the path whose top is the lowest found by ωB97M-V, though it may start from a minimum beside that path, and every method's highest free energy is on that same path, which needn't be the lowest by the other methods. These calculations missed their check against measurements. ωB97M-V's barriers are 13 kJ/mol (17%) off on average for molecules in water, and order 49 of 53 clearly different pairs rightly, but its differences are about as far off as the measured ones are large. Against films' etch rates it's 27 kJ/mol (30%) off for Si, Ge and their compounds, and 44 (54%) too low for metals' oxides. It orders only 24 of 35 clear pairs of films rightly, and wrongly makes nitride faster than silica in dilute HF, and Ge slower than Si in H₂O₂.", "The continuum alone hydrates a small ion too weakly, so with few waters the separate reactants lie too high, by tens of kJ/mol where there are none, and the levels above them are too low. The barrier can still be much higher, with so little water to carry a proton or hydrate the group that leaves."], "members": [{"member": "Si(OH)₃–OSiH₃", "note": "Associative.", "ωB97M-V": 43.7, "PBE0-D3(BJ)": 37.9, "r²SCAN-D4": 38.5, "LC-ωPBE-D3(BJ)": 46.7, "CCSD(T)": 42.2, "ωB97M-V in C-PCM": 40.7}, {"member": "Si(OH)₃–NHSiH₃", "note": "Associative.", "ωB97M-V": 79.8, "PBE0-D3(BJ)": 70.7, "r²SCAN-D4": 71.0, "LC-ωPBE-D3(BJ)": 86.0, "CCSD(T)": 76.0, "ωB97M-V in C-PCM": 72.5}, {"member": "Si(OH)₃–CH₂SiH₃", "note": "Associative. Its record lists a doubt.", "ωB97M-V": 85.4, "PBE0-D3(BJ)": 89.4, "r²SCAN-D4": 82.2, "LC-ωPBE-D3(BJ)": 103.7, "CCSD(T)": 81.6, "ωB97M-V in C-PCM": 83.6}], "agreement": {"margin": 4.0, "all methods": {"on_each_member's_sign": {"agree": 3, "disagree": 0}, "on_each_pair's_order": {"agree": 3, "disagree": 0}}, "PBE0-D3(BJ) against ωB97M-V": {"on_each_member's_sign": {"agree": 3, "disagree": 0}, "on_each_pair's_order": {"agree": 3, "disagree": 0}, "mean_difference": -3.63, "mean_absolute_difference_as_percent_of_the_mean_size": 9.0, "mean_absolute_difference_in_changes_between_members_as_percent_of_their_mean_size": 31.4}, "r²SCAN-D4 against ωB97M-V": {"on_each_member's_sign": {"agree": 3, "disagree": 0}, "on_each_pair's_order": {"agree": 3, "disagree": 0}, "mean_difference": -5.73, "mean_absolute_difference_as_percent_of_the_mean_size": 8.2, "mean_absolute_difference_in_changes_between_members_as_percent_of_their_mean_size": 13.4}, "LC-ωPBE-D3(BJ) against ωB97M-V": {"on_each_member's_sign": {"agree": 3, "disagree": 0}, "on_each_pair's_order": {"agree": 3, "disagree": 0}, "mean_difference": 9.17, "mean_absolute_difference_as_percent_of_the_mean_size": 13.2, "mean_absolute_difference_in_changes_between_members_as_percent_of_their_mean_size": 36.7}, "CCSD(T) against ωB97M-V": {"on_each_member's_sign": {"agree": 3, "disagree": 0}, "on_each_pair's_order": {"agree": 3, "disagree": 0}, "mean_difference": -3.03, "mean_absolute_difference_as_percent_of_the_mean_size": 4.4, "mean_absolute_difference_in_changes_between_members_as_percent_of_their_mean_size": 5.5}, "ωB97M-V in C-PCM against ωB97M-V": {"on_each_member's_sign": {"agree": 3, "disagree": 0}, "on_each_pair's_order": {"agree": 3, "disagree": 0}, "mean_difference": -4.03, "mean_absolute_difference_as_percent_of_the_mean_size": 5.8, "mean_absolute_difference_in_changes_between_members_as_percent_of_their_mean_size": 13.2}}}, {"quantity": "the path's highest free energy above the separate reactants at 25 °C, in kJ/mol", "methods_and_checks": ["Each cluster is a free molecule, whose name gives the bond that breaks after a dash, or as atoms 1 and 2 of its SMILES, and one step's rate isn't a film's etch rate. The functionals' values are def2-TZVPD single points by PySCF 2.15.1, in SMD water unless another continuum is named, on B3LYP-D4's structures, which a learned potential proposed, and with B3LYP-D4's vibrations. Any CCSD(T) is Psi4 1.11's DLPNO, with MP2's correction to the basis limit and ωB97M-V's solvation. The separate reactants are the cluster alone, and the etchant with its waters, each at 1 mol/L but for water, which is pure. Every method's barrier is along the path whose top is the lowest found by ωB97M-V, though it may start from a minimum beside that path, and every method's highest free energy is on that same path, which needn't be the lowest by the other methods. These calculations missed their check against measurements. ωB97M-V's barriers are 13 kJ/mol (17%) off on average for molecules in water, and order 49 of 53 clearly different pairs rightly, but its differences are about as far off as the measured ones are large. Against films' etch rates it's 27 kJ/mol (30%) off for Si, Ge and their compounds, and 44 (54%) too low for metals' oxides. It orders only 24 of 35 clear pairs of films rightly, and wrongly makes nitride faster than silica in dilute HF, and Ge slower than Si in H₂O₂.", "The continuum alone hydrates a small ion too weakly, so with few waters the separate reactants lie too high, by tens of kJ/mol where there are none, and the levels above them are too low. The barrier can still be much higher, with so little water to carry a proton or hydrate the group that leaves."], "members": [{"member": "Si(OH)₃–OSiH₃", "ωB97M-V": -10.6, "PBE0-D3(BJ)": -11.3, "r²SCAN-D4": -22.7, "LC-ωPBE-D3(BJ)": 1.9, "CCSD(T)": -15.2, "ωB97M-V in C-PCM": -8.1}, {"member": "Si(OH)₃–NHSiH₃", "ωB97M-V": 30.9, "PBE0-D3(BJ)": 27.6, "r²SCAN-D4": 15.8, "LC-ωPBE-D3(BJ)": 47.0, "CCSD(T)": 23.9, "ωB97M-V in C-PCM": 29.8}, {"member": "Si(OH)₃–CH₂SiH₃", "ωB97M-V": 51.9, "PBE0-D3(BJ)": 50.5, "r²SCAN-D4": 37.4, "LC-ωPBE-D3(BJ)": 71.9, "CCSD(T)": 45.8, "ωB97M-V in C-PCM": 50.6}], "agreement": {"margin": 4.0, "all methods": {"on_each_member's_sign": {"agree": 2, "disagree": 0, "too_close_to_tell": 1}, "on_each_pair's_order": {"agree": 3, "disagree": 0}}, "PBE0-D3(BJ) against ωB97M-V": {"on_each_member's_sign": {"agree": 3, "disagree": 0}, "on_each_pair's_order": {"agree": 3, "disagree": 0}, "mean_difference": -1.8, "mean_absolute_difference_as_percent_of_the_mean_size": 5.8, "mean_absolute_difference_in_changes_between_members_as_percent_of_their_mean_size": 4.2}, "r²SCAN-D4 against ωB97M-V": {"on_each_member's_sign": {"agree": 3, "disagree": 0}, "on_each_pair's_order": {"agree": 3, "disagree": 0}, "mean_difference": -13.9, "mean_absolute_difference_as_percent_of_the_mean_size": 44.6, "mean_absolute_difference_in_changes_between_members_as_percent_of_their_mean_size": 4.8}, "LC-ωPBE-D3(BJ) against ωB97M-V": {"on_each_member's_sign": {"agree": 2, "disagree": 0, "too_close_to_tell": 1}, "on_each_pair's_order": {"agree": 3, "disagree": 0}, "mean_difference": 16.2, "mean_absolute_difference_as_percent_of_the_mean_size": 52.0, "mean_absolute_difference_in_changes_between_members_as_percent_of_their_mean_size": 12.0}, "CCSD(T) against ωB97M-V": {"on_each_member's_sign": {"agree": 3, "disagree": 0}, "on_each_pair's_order": {"agree": 3, "disagree": 0}, "mean_difference": -5.9, "mean_absolute_difference_as_percent_of_the_mean_size": 19.0, "mean_absolute_difference_in_changes_between_members_as_percent_of_their_mean_size": 3.8}, "ωB97M-V in C-PCM against ωB97M-V": {"on_each_member's_sign": {"agree": 3, "disagree": 0}, "on_each_pair's_order": {"agree": 3, "disagree": 0}, "mean_difference": 0.0333, "mean_absolute_difference_as_percent_of_the_mean_size": 5.2, "mean_absolute_difference_in_changes_between_members_as_percent_of_their_mean_size": 6.1}}}]}